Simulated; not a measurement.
{"material": "P6₃/mmc Cd(10-10) on I-42d ZnGeP₂(101)", "family": "metals on semiconductors and insulators", "design": {"substrate": "ZnGeP2", "film": "Cd", "fit": 1}, "method": "One abrupt interface between two stoichiometric slabs in vacuum, at 0 K, with the film strained to the substrate. Indices are on the axes of each space group's standard setting. Each crystal was relaxed beforehand in r²SCAN+rVV10 in VASP. The learned potential PET-MAD ranked its faces and endings, and with D3 chose the arrangement, and but for magnetic metals and some other magnets set the film's thinning and inner displacements and each slab's far face, which DFT holds as they are. r²SCAN+rVV10 in our DFT code (PAW, 480 eV, dipole correction) relaxed up to 6 Å on each side of the interface, and the same atoms of each slab alone, for up to three pairs of endings. The values are those of the pair with the highest work of separation less the cost of its two cuts, which is the potential's less what the bare slabs gain in DFT. Band edges are those of the unstrained bulk crystals in HSE06, plus any spin–orbit shift from r²SCAN in VASP, lined up by the atoms' potentials in each slab's middle, and followed to the interface along any field there.", "check_against_measurements": {"summary": "The barriers were compared with published measurements on 249 pairs, whatever face was measured and with a pair's two barriers related by its measured gap, and were 0.45 eV off for electrons and 0.53 for holes (root mean square), with the largest misses on wide gaps. Their differences between two substrates under one metal beat predicting none, though for electrons only narrowly without the gaps of over 5 eV, but those between two metals on one substrate didn't: they were 0.44 eV off against 0.38, though 70% of those measured at 0.2 eV or more had the right sign. The works were compared with those of 62 pairs, mostly from liquid drops on ceramics or glass and then raised by 28% (the median by which the solid metals' calculated surface energies exceed their liquids' measured surface tensions), and were 0.76 J/m² too high on average, most of all on nitrides, SiC and diamond, and their differences were worse than predicting none (1.04 against 0.54 J/m²). The dipole is unchecked. Where two metals' barriers were calculated to differ by 0.65 eV or more, the measured difference was typically a third of that, so a ranking of metals is the calculation's, and may not hold in real contacts. The 25 electron barriers that were calculated at 0.6 eV or less, with 1.5 eV or more for holes, were 0.5 eV too low on average. About a fifth of the library was added after this comparison: most of its magnets, ordered alloys and semimetals, every crystal of over 24 atoms, and those with Pr, Nd or a noble gas. Eleven electron barriers with those metals, seven of them Cr's, were then 0.77 eV off, or 0.43 without Cr on BN, which was 2.2 eV too low. Three more were stopped unfinished.", "properties": {"electron barrier": {"bar": "missed, with an error in a change of substrate of 0.63 eV, against a bar of 0.40 and 1.31 for predicting no change", "least_change_taken_as_resolved": "0.65 eV"}, "hole barrier": {"bar": "missed, with an error in a change of substrate of 0.80 eV, against a bar of 0.40 and 1.71 for predicting no change", "least_change_taken_as_resolved": "0.8 eV"}}, "failed": {"a barrier's change between two metals on one substrate": "an error of 0.44 eV, against a bar of 0.40 and 0.38 for predicting no change", "work of separation": "an error in a change of 1.04 J/m², against a bar of 0.45 and 0.54 for predicting no change"}}, "known_limit": "Against measurements of liquid metals on crystals with a gap, this method's works of separation did worse than predicting no change. They are those of ideal, clean faces, and can be many times the measured ones, above all on diamond, SiC and nitrides. Our DFT code often warns that a k-mesh, which is shifted off Γ, lacks the crystal's symmetry. For 107 bulk crystals with that warning, the HSE06 gaps were within 0.1 eV of VASP's. Its effect on the slabs is untested.", "warnings": ["Nothing tests how far the two crystals would react in time, or whether this interface could be grown. Other faces, endings or oxygen contents can give very different values."], "caution": "Some of these results are doubtful; see the notes after them.", "substrate": {"formula": "ZnGeP2", "space_group": "I-42d", "lattice_lengths_A": [5.432, 5.432, 10.681], "face": "(101)", "cells_in_the_ending": 2, "outer_planes_before_relaxing": "P, Zn₂ at 0.6 Å, P₂ at 1.2 Å, Ge₂ at 1.8 Å", "on_the_relaxed_bare_face": "each element's outermost atom lies at a depth of 0.0 Å for P, 0.7 Å for Zn and 1.4 Å for Ge", "hse06_gap_eV": 1.87, "r2scan_rvv10_gap_without_spin_orbit_coupling_eV": 1.39, "spin_orbit_coupling_included": true, "bare_ionisation_energy_eV": 5.22, "bare_electron_affinity_eV": 3.35}, "film": {"formula": "Cd", "space_group": "P6_3/mmc", "lattice_lengths_A": [2.981, 2.981, 5.549], "face": "(10-10)", "cells_in_the_ending": 1, "outer_planes_before_relaxing": "Cd, Cd at 0.9 Å, Cd at 2.6 Å", "note": "The lattice lengths are the unstrained crystal's, and the bare levels the strained film's.", "bare_work_function_eV": 3.96}, "fit": "4 cells of Cd(10-10) on 2 of ZnGeP₂(101), with [0001] along [010], in 65.1 Å² and 120 atoms; the film is strained by +0.5% and −2.1% in the plane and +1.0% along its normal", "values": {"electron_barrier_eV": 1.14, "hole_barrier_eV": 0.73, "work_of_separation_J_per_m2": 1.08, "shortest_distance_across_A": 2.58, "interface_dipole_eV": -0.53}, "standard_errors": {"work_of_separation_J_per_m2": 0.05, "electron_barrier_eV": 0.06, "hole_barrier_eV": 0.06, "interface_dipole_eV": 0.19, "shortest_distance_across_A": 0.01}, "definitions": {"electron_barrier_eV": "The substrate's conduction edge less the Fermi level.", "hole_barrier_eV": "The Fermi level less the substrate's valence edge.", "work_of_separation_J_per_m2": "The energy to part the interface into two relaxed slabs, with the film still strained.", "shortest_distance_across_A": "The shortest distance between an atom of the substrate and one of the film.", "interface_dipole_eV": "How far joining raises the film's levels against the substrate's, from where a common vacuum level puts them.", "standard_errors": "Rough allowances for tied endings, a field in a slab, charge in r²SCAN's bands or a semimetal's gap on the k-mesh. They aren't statistical, and leave out the method's own error."}, "search": ["the learned potential PET-MAD, with D3's dispersion, relaxed 32 placings of 2 pairs of endings, and has a work of separation of 1.13 J/m² for this one", "ZnGeP₂(101) is made neutral by a partly filled outer plane, and ends, before relaxing and in 2 cells of its face, in P, Zn₂ at 0.6 Å, P₂ at 1.2 Å, Ge₂ at 1.8 Å", "Cd ends, before relaxing and in one cell of its face, in Cd, Cd at 0.9 Å, Cd at 2.6 Å"], "other_endings": ["in the same DFT with ZnGeP₂ ending in Zn, P at 0.6 Å, Zn at 1.2 Å, P₂ at 1.8 Å, which ranks 0.03 J/m² behind: electron barrier 1.27 eV, hole barrier 0.60 eV, dipole −0.91 eV and work of separation 0.97 J/m², with a bare ionisation energy of 5.47 eV for ZnGeP₂ and Cd–P nearest across (its joined cell's furthest atom, of Cd, moved 1.68 Å; less sure, for a rearranged joined cell and the start of a reaction or of mixing)", "another pair of endings ties with the first, in this ranking or in the potential's alone, so its values could have come first"], "bonding": "shortest distance across 2.58 Å (Cd–P, the film's atom first); contacts within 1.17 times their covalent radii and 0.7 Å of both atoms' shortest: Cd–P 7.7 per nm² at 2.58–2.86 Å, Cd–Zn 6.1 per nm² at 2.68–2.86 Å, Cd–Ge 1.5 per nm² at 2.77 Å", "structure": {"cell_A": [[5.432, 0.0, 0.0], [0.0, 11.983, 0.0], [0.0, 0.0, 50.4]], "symbols": "P Zn Zn P P Ge Ge P P Ge Ge P P Zn Zn P P Zn Zn P P Ge Ge P P Ge Ge P P Zn Zn P P Zn Zn P P Ge Ge P P Ge Ge P P Zn Zn P P Zn Zn P P Ge Ge P P Ge Ge P P Zn Zn P P Zn Zn P P Ge Ge P P Ge Ge P P Zn Zn P Cd Cd Cd Cd Cd Cd Cd Cd Cd Cd Cd Cd Cd Cd Cd Cd Cd Cd Cd Cd Cd Cd Cd Cd Cd Cd Cd Cd Cd Cd Cd Cd Cd Cd Cd Cd Cd Cd Cd Cd", "substrate_atoms": 80, "positions_from_the_learned_potential_A": [[2.01, 6.75, 7.04], [2.53, 9.03, 7.77], [4.59, 2.89, 7.93], [1.41, 11.15, 7.82], [3.67, 5.38, 7.96], [2.89, 1.03, 8.45], [0.17, 6.79, 8.62], [4.35, 8.73, 9.16], [1.25, 2.7, 9.17], [0.15, 10.63, 9.74], [2.55, 4.55, 9.88], [4.06, 0.31, 10.4], [1.3, 6.33, 10.57], [5.4, 2.1, 11.05], [2.8, 8.16, 10.97], [1.37, 9.94, 11.63], [4.01, 3.92, 11.61], [2.73, 11.73, 12.24], [5.36, 5.71, 12.31], [1.36, 1.57, 12.87], [4.07, 7.56, 12.87], [2.72, 3.36, 13.45], [0.0, 9.36, 13.45], [4.1, 11.16, 14.06], [1.38, 5.17, 14.06], [0.0, 0.98, 14.66], [2.72, 6.98, 14.66], [4.07, 2.78, 15.25], [1.36, 8.77, 15.25], [0.0, 4.6, 15.87], [2.72, 10.59, 15.87], [1.34, 0.41, 16.48], [4.05, 6.4, 16.48], [2.72, 2.22, 17.08], [0.0, 8.21, 17.08], [1.36, 4.03, 17.71], [4.07, 10.02, 17.71], [2.72, 5.83, 18.3], [0.0, 11.82, 18.3], [4.1, 1.64, 18.9], [1.38, 7.63, 18.9], [0.0, 3.45, 19.51], [2.72, 9.44, 19.51], [4.07, 5.24, 20.09], [1.36, 11.23, 20.09], [0.0, 7.06, 20.72], [2.72, 1.07, 20.72], [1.34, 2.87, 21.32], [4.05, 8.86, 21.32], [2.72, 4.68, 21.93], [0.0, 10.67, 21.93], [1.36, 6.49, 22.55], [4.07, 0.5, 22.55], [2.72, 8.29, 23.14], [0.0, 2.3, 23.14], [4.1, 4.1, 23.74], [1.38, 10.1, 23.74], [0.0, 5.91, 24.35], [2.72, 11.9, 24.35], [4.07, 7.7, 24.93], [1.36, 1.71, 24.93], [5.43, 9.52, 25.56], [2.71, 3.53, 25.55], [1.35, 5.35, 26.15], [4.04, 11.32, 26.17], [2.72, 7.16, 26.78], [5.42, 1.14, 26.75], [1.34, 8.93, 27.39], [4.08, 2.97, 27.38], [2.71, 10.69, 27.99], [5.41, 4.8, 27.94], [4.14, 6.63, 28.59], [1.38, 0.56, 28.55], [0.19, 8.3, 29.33], [2.69, 2.38, 29.16], [4.09, 10.06, 29.78], [1.33, 4.23, 29.74], [5.27, 0.04, 30.22], [2.87, 5.9, 30.4], [3.83, 1.79, 31.11], [3.19, 9.12, 43.36], [0.48, 7.62, 42.95], [3.2, 7.62, 40.72], [0.49, 6.13, 40.08], [3.2, 9.13, 38.18], [0.49, 7.63, 37.31], [3.04, 7.65, 35.51], [0.79, 6.01, 34.49], [3.5, 9.17, 32.19], [1.08, 7.57, 31.82], [3.19, 0.13, 43.36], [0.48, 10.62, 42.95], [3.2, 10.62, 40.72], [0.49, 9.13, 40.08], [3.2, 0.14, 38.18], [0.49, 10.63, 37.31], [3.07, 10.54, 35.56], [0.16, 8.92, 34.63], [3.62, 11.93, 33.11], [0.95, 10.51, 32.36], [3.19, 3.13, 43.36], [0.48, 1.63, 42.95], [3.2, 1.63, 40.72], [0.49, 0.14, 40.08], [3.2, 3.14, 38.18], [0.49, 1.64, 37.31], [3.15, 1.71, 35.5], [0.54, 0.1, 34.86], [2.51, 3.83, 32.96], [1.18, 1.38, 32.23], [3.19, 6.12, 43.36], [0.48, 4.63, 42.95], [3.2, 4.63, 40.72], [0.49, 3.13, 40.08], [3.2, 6.13, 38.18], [0.49, 4.63, 37.31], [3.38, 4.72, 35.59], [0.25, 3.07, 34.64], [3.8, 6.42, 32.87], [5.13, 4.05, 31.72]], "relaxed_positions_A": [[2.01, 6.75, 7.04], [2.53, 9.03, 7.77], [4.59, 2.89, 7.93], [1.41, 11.15, 7.82], [3.67, 5.38, 7.96], [2.89, 1.03, 8.45], [0.17, 6.79, 8.62], [4.35, 8.73, 9.16], [1.25, 2.7, 9.17], [0.15, 10.63, 9.74], [2.55, 4.55, 9.88], [4.06, 0.31, 10.4], [1.3, 6.33, 10.57], [5.4, 2.1, 11.05], [2.8, 8.16, 10.97], [1.37, 9.94, 11.63], [4.01, 3.92, 11.61], [2.73, 11.73, 12.24], [5.36, 5.71, 12.31], [1.36, 1.57, 12.87], [4.07, 7.56, 12.87], [2.72, 3.36, 13.45], [0.0, 9.36, 13.45], [4.1, 11.16, 14.06], [1.38, 5.17, 14.06], [0.0, 0.98, 14.66], [2.72, 6.98, 14.66], [4.07, 2.78, 15.25], [1.36, 8.77, 15.25], [0.0, 4.6, 15.87], [2.72, 10.59, 15.87], [1.34, 0.41, 16.48], [4.05, 6.4, 16.48], [2.72, 2.22, 17.08], [0.0, 8.21, 17.08], [1.36, 4.03, 17.71], [4.07, 10.02, 17.71], [2.72, 5.83, 18.3], [0.0, 11.82, 18.3], [4.1, 1.64, 18.9], [1.38, 7.63, 18.9], [0.0, 3.45, 19.51], [2.72, 9.44, 19.51], [4.07, 5.24, 20.09], [1.36, 11.23, 20.09], [0.0, 7.06, 20.72], [2.72, 1.07, 20.72], [1.34, 2.87, 21.32], [4.05, 8.86, 21.32], [2.72, 4.68, 21.93], [0.0, 10.67, 21.93], [1.36, 6.49, 22.55], [4.07, 0.5, 22.55], [2.72, 8.29, 23.14], [0.0, 2.3, 23.14], [4.1, 4.1, 23.74], [1.38, 10.1, 23.74], [0.0, 5.91, 24.35], [2.72, 11.9, 24.35], [4.07, 7.7, 24.93], [1.36, 1.71, 24.93], [5.42, 9.52, 25.56], [2.71, 3.53, 25.55], [1.34, 5.34, 26.16], [4.04, 11.32, 26.17], [2.72, 7.16, 26.77], [5.41, 1.14, 26.75], [1.34, 8.93, 27.38], [4.07, 2.97, 27.39], [2.71, 10.7, 27.98], [5.4, 4.8, 27.95], [4.13, 6.63, 28.59], [1.36, 0.56, 28.56], [0.19, 8.31, 29.32], [2.68, 2.39, 29.17], [4.1, 10.06, 29.75], [1.33, 4.25, 29.76], [5.27, 0.02, 30.25], [2.86, 5.92, 30.4], [3.81, 1.78, 31.1], [3.3, 9.11, 43.38], [0.58, 7.61, 42.96], [3.31, 7.61, 40.74], [0.6, 6.12, 40.1], [3.31, 9.12, 38.2], [0.6, 7.62, 37.33], [3.05, 7.66, 35.51], [0.79, 6.01, 34.54], [3.49, 9.15, 32.17], [1.03, 7.57, 31.86], [3.3, 0.12, 43.38], [0.58, 10.61, 42.96], [3.31, 10.61, 40.74], [0.6, 9.12, 40.1], [3.31, 0.13, 38.2], [0.6, 10.62, 37.33], [3.13, 10.55, 35.6], [0.15, 8.92, 34.66], [3.63, 11.87, 33.09], [0.95, 10.51, 32.42], [3.3, 3.12, 43.38], [0.58, 1.62, 42.96], [3.31, 1.62, 40.74], [0.6, 0.13, 40.1], [3.31, 3.13, 38.2], [0.6, 1.63, 37.33], [3.18, 1.68, 35.52], [0.55, 0.1, 34.89], [2.54, 3.83, 33.03], [1.22, 1.38, 32.26], [3.3, 6.11, 43.38], [0.58, 4.62, 42.96], [3.31, 4.62, 40.74], [0.6, 3.12, 40.1], [3.31, 6.12, 38.2], [0.6, 4.62, 37.33], [3.44, 4.73, 35.64], [0.26, 3.06, 34.66], [3.8, 6.41, 32.86], [5.13, 4.03, 31.74]], "largest_force_eV_per_A": 0.036}, "notes_on_the_results": {"warnings": ["ZnGeP₂'s bare levels, and so the dipole, are those of its partly filled plane, and may be far from a real surface's. So may the line-up, where the crystals hardly bond."]}, "run_times": ["structure search with the learned potential PET-MAD and D3 (120 atoms): 289 s on 16 vCPUs (AMD EPYC).", "r²SCAN+rVV10 potentials and edges of a bulk crystal in our DFT code (8 atoms): 5 s on 16 vCPUs (AMD EPYC).", "HSE06 band edges of a bulk crystal in our DFT code (8 atoms): 21 s on 16 vCPUs (AMD EPYC).", "r²SCAN+rVV10 relaxation of a slab in our DFT code, 5 runs (40 to 120 atoms): 60 to 683 s each on 16 vCPUs (AMD EPYC).", "r²SCAN+rVV10 single point of a slab in our DFT code, 2 runs (120 atoms): 248 to 435 s each on 60 vCPUs (AMD EPYC, Intel Xeon).", "r²SCAN+rVV10 single point of a slab in our DFT code, 3 runs (40 to 80 atoms): 64 to 133 s each on 16 vCPUs (AMD EPYC, Intel Xeon)."]}